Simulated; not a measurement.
{"series": "Defects on a site of Ca in fluorite-type CaF2, at the charge 0", "what_changes": "the guest", "about": "These values are gathered from the members' own records, and the series may have further members that aren't given here. A pair of members is compared in the methods that have both. The methods disagree on it if two put it in opposite orders, each by more than any stated margin, and it's otherwise too close to tell if one is within that margin. Signs are counted likewise. A percentage is null where the mean size is within the margin. Agreement between methods doesn't show that they're right.", "quantities": [{"quantity": "the relaxation volume, in Å³", "methods_and_checks": ["Plane-wave PAW DFT, from supercells' stresses, with each method on its own lattice. Against measurements, and as a share of their mean size, HSE06 missed the volumes of 12 dopants in Si, Ge, GaAs and diamond by 20% on average, the pressure shifts of 16 levels in Si, Ge, GaAs and InP by 19%, and the traceless dipoles of 6 defects in Si and diamond by 26%, with every clear sign right. Most of those levels' shifts are largely the band's own. No other host was checked, and so no oxide or nitride."], "members": [{"member": "La on a site of Ca", "HSE06": 12.9, "DD-r²SCAN": 13.0, "r²SCAN": 13.3}, {"member": "Na on a site of Ca", "HSE06": 4.0, "DD-r²SCAN": 2.6, "r²SCAN": 2.6}], "agreement": {"margin": 0.7, "all methods": {"on_each_member's_sign": {"agree": 2, "disagree": 0}, "on_each_pair's_order": {"agree": 1, "disagree": 0}}, "DD-r²SCAN against HSE06": {"on_each_member's_sign": {"agree": 2, "disagree": 0}, "on_each_pair's_order": {"agree": 1, "disagree": 0}, "mean_difference": -0.65, "mean_absolute_difference_as_percent_of_the_mean_size": 8.9, "mean_absolute_difference_in_changes_between_members_as_percent_of_their_mean_size": 16.9}, "r²SCAN against HSE06": {"on_each_member's_sign": {"agree": 2, "disagree": 0}, "on_each_pair's_order": {"agree": 1, "disagree": 0}, "mean_difference": -0.5, "mean_absolute_difference_as_percent_of_the_mean_size": 10.7, "mean_absolute_difference_in_changes_between_members_as_percent_of_their_mean_size": 20.2}}}]}